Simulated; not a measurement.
{"material": "P2₁3 PdGa(110) on P3₁21 GeO₂(10-11)", "family": "metals on semiconductors and insulators", "design": {"substrate": "GeO2 P3_121", "film": "PdGa", "fit": 1}, "method": "One abrupt interface between two stoichiometric slabs in vacuum, at 0 K, with the film strained to the substrate. Indices are on the axes of each space group's standard setting. Each crystal was relaxed beforehand in r²SCAN+rVV10 in VASP. The learned potential PET-MAD ranked its faces and endings, and with D3 chose the arrangement, and but for magnetic metals and some other magnets set the film's thinning and inner displacements and each slab's far face, which DFT holds as they are. r²SCAN+rVV10 in our DFT code (PAW, 480 eV, dipole correction) relaxed up to 6 Å on each side of the interface, and the same atoms of each slab alone, for up to three pairs of endings. The values are those of the pair with the highest work of separation less the cost of its two cuts, which is the potential's less what the bare slabs gain in DFT. That pair's bare substrate is then looked up in a table, made once beforehand, of the slabs that this library's calculations relaxed for the same cut of that face. The lowest in the same cell and on the same k-mesh is taken, unless one on another mesh, or in a smaller cell that tiles this one, is clearly lower. Any with more paired anions is passed over. The table's slab is run as it stands, in this cell and on this k-mesh, and here it's 0.21 J/m² lower than the search's own. So the work of separation, the substrate's bare levels and the dipole are that slab's. The bare film is the search's own, and may not be its lowest. The field that carries the joined cell's band edges to the interface is still fitted with the search's own slab. Band edges are those of the unstrained bulk crystals in HSE06, plus any spin–orbit shift, lined up by the atoms' potentials in each slab's middle, and followed to the interface along any field there. The spin–orbit shifts of GeO₂ are from r²SCAN in VASP.", "check_against_measurements": {"summary": "The barriers were compared with published measurements on 249 pairs, whatever face was measured and with a pair's two barriers related by its measured gap, and were 0.45 eV off for electrons and 0.53 for holes (root mean square), with the largest misses on wide gaps. Their differences between two substrates under one metal beat predicting none, though for electrons only narrowly without the gaps of over 5 eV, but those between two metals on one substrate didn't: they were 0.44 eV off against 0.38, though 70% of those measured at 0.2 eV or more had the right sign. The works were compared with those of 62 pairs, mostly from liquid drops on ceramics or glass and then raised by 28% (the median by which the solid metals' calculated surface energies exceed their liquids' measured surface tensions), and were 0.76 J/m² too high on average, most of all on nitrides, SiC and diamond, and their differences were worse than predicting none (1.04 against 0.54 J/m²). The dipole is unchecked. Where two metals' barriers were calculated to differ by 0.65 eV or more, the measured difference was typically a third of that, so a ranking of metals is the calculation's, and may not hold in real contacts. The 25 electron barriers that were calculated at 0.6 eV or less, with 1.5 eV or more for holes, were 0.5 eV too low on average. About a fifth of the library was added after this comparison: most of its magnets, ordered alloys and semimetals, every crystal of over 24 atoms, and those with Pr, Nd or a noble gas. Eleven electron barriers with those metals, seven of them Cr's, were then 0.77 eV off, or 0.43 without Cr on BN, which was 2.2 eV too low. Three more were stopped unfinished.", "properties": {"electron barrier": {"bar": "missed, with an error in a change of substrate of 0.63 eV, against a bar of 0.40 and 1.31 for predicting no change", "least_change_taken_as_resolved": "0.65 eV"}, "hole barrier": {"bar": "missed, with an error in a change of substrate of 0.80 eV, against a bar of 0.40 and 1.71 for predicting no change", "least_change_taken_as_resolved": "0.8 eV"}}, "failed": {"a barrier's change between two metals on one substrate": "an error of 0.44 eV, against a bar of 0.40 and 0.38 for predicting no change", "work of separation": "an error in a change of 1.04 J/m², against a bar of 0.45 and 0.54 for predicting no change"}}, "known_limit": "Against measurements of liquid metals on crystals with a gap, this method's works of separation did worse than predicting no change. They are those of ideal, clean faces, and can be many times the measured ones, above all on diamond, SiC and nitrides.", "warnings": ["Nothing tests how far the two crystals would react in time, or whether this interface could be grown. Other faces, endings or oxygen contents can give very different values."], "caution": "Some of these results are doubtful; see the notes after them.", "substrate": {"formula": "GeO2", "space_group": "P3_121", "lattice_lengths_A": [4.927, 4.927, 5.651], "face": "(10-11)", "cells_in_the_ending": 1, "outer_planes_before_relaxing": "O, GeO at 0.9 Å, GeO₂ at 1.3 Å, GeO at 1.8 Å", "on_the_relaxed_bare_face": "each element's outermost atom lies at a depth of 0.0 Å for O and 1.1 Å for Ge", "hse06_gap_eV": 5.43, "r2scan_rvv10_gap_without_spin_orbit_coupling_eV": 4.14, "spin_orbit_coupling_included": true, "bare_ionisation_energy_eV": 9.48, "bare_electron_affinity_eV": 4.05}, "film": {"formula": "PdGa", "space_group": "P2_13", "lattice_lengths_A": [4.889, 4.889, 4.889], "face": "(110)", "cells_in_the_ending": 1, "outer_planes_before_relaxing": "Ga, PdGa at 0.6 Å, Pd₂ at 1.5 Å, PdGa at 2.4 Å", "on_the_relaxed_bare_face": "each element's outermost atom lies at a depth of 0.0 Å for Ga and 0.6 Å for Pd", "note": "The lattice lengths are the unstrained crystal's, and the bare levels the strained film's.", "bare_work_function_eV": 4.79}, "fit": "2 cells of PdGa(110) on 2 of GeO₂(10-11), with [001] along [1-210], in 69.8 Å² and 172 atoms; the film is strained by +2.4% and +0.8% in the plane and −1.5% along its normal", "values": {"electron_barrier_eV": 0.84, "hole_barrier_eV": 4.6, "work_of_separation_J_per_m2": 1.33, "shortest_distance_across_A": 1.87, "interface_dipole_eV": -0.1}, "standard_errors": {"electron_barrier_eV": 0.01, "hole_barrier_eV": 0.01, "work_of_separation_J_per_m2": 0.04, "shortest_distance_across_A": 0.01, "interface_dipole_eV": 0.17}, "definitions": {"electron_barrier_eV": "The substrate's conduction edge less the Fermi level.", "hole_barrier_eV": "The Fermi level less the substrate's valence edge.", "work_of_separation_J_per_m2": "The energy to part the interface into two relaxed slabs, with the film still strained.", "shortest_distance_across_A": "The shortest distance between an atom of the substrate and one of the film.", "interface_dipole_eV": "How far joining raises the film's levels against the substrate's, from where a common vacuum level puts them.", "standard_errors": "Rough allowances for tied endings or joined cells, a field in a slab, charge in r²SCAN's bands or a semimetal's gap on the k-mesh. They aren't statistical, and leave out the method's own error."}, "search": ["the learned potential PET-MAD, with D3's dispersion, relaxed 96 placings of 3 pairs of endings, and has a work of separation of 2.03 J/m² for this one, against its own bare slabs", "GeO₂ ends, before relaxing and in one cell of its face, in O, GeO at 0.9 Å, GeO₂ at 1.3 Å, GeO at 1.8 Å", "PdGa ends, before relaxing and in one cell of its face, in Ga, PdGa at 0.6 Å, Pd₂ at 1.5 Å, PdGa at 2.4 Å", "PdGa is chiral, and the search may have laid it in either hand"], "other_endings": ["with PdGa ending in Ga, Ga at 0.4 Å, PdGa at 1.1 Å, Pd₂ at 2.0 Å, the search's own cells rank 0.03 J/m² behind in the same DFT, and that pair was taken no further", "with PdGa ending in PdGa, Pd₂ at 0.9 Å, PdGa at 1.7 Å, Ga at 2.4 Å, the search's own cells rank 0.24 J/m² behind in the same DFT, and that pair was taken no further", "another pair of endings ties with the first, in this ranking or in the potential's alone, so its values could have come first"], "bonding": "shortest distance across 1.87 Å (Ga–O, the film's atom first); contacts within 1.17 times their covalent radii and 0.7 Å of both atoms' shortest: Ga–O 7.2 per nm² at 1.87–2.12 Å, Pd–O 1.4 per nm² at 2.34 Å, Pd–Ge 1.4 per nm² at 2.47 Å, Ga–Ge 1.4 per nm² at 2.51 Å", "structure": {"cell_A": [[4.927, 0.0, 0.0], [0.0, 14.162, 0.0], [0.0, 0.0, 48.0]], "symbols": "O O Ge O Ge O Ge O O O O Ge O Ge O Ge O O O O Ge O Ge O Ge O O O O Ge O Ge O Ge O O O O Ge O Ge O Ge O O O O Ge O Ge O Ge O O O O Ge O Ge O Ge O O O O Ge O Ge O Ge O O O O Ge O Ge O Ge O O O O Ge O Ge O Ge O O O O Ge O Ge O Ge O O O O Ge O Ge O Ge O O Ga Pd Ga Pd Pd Pd Ga Ga Ga Pd Ga Pd Pd Pd Ga Ga Ga Pd Ga Pd Pd Pd Ga Ga Ga Pd Ga Pd Pd Pd Ga Ga Ga Pd Ga Pd Pd Pd Ga Ga Ga Pd Ga Pd Pd Pd Ga Ga Ga Pd Ga Pd Pd Pd Ga Ga Ga Pd Ga Pd Pd Pd Ga Ga", "substrate_atoms": 108, "positions_from_the_learned_potential_A": [[1.52, 1.93, 7.19], [4.48, 4.03, 7.9], [3.96, 14.14, 9.29], [2.32, 5.78, 8.48], [0.6, 2.66, 8.34], [4.75, 6.81, 9.03], [3.93, 5.26, 8.94], [4.39, 1.62, 9.34], [1.4, 3.35, 9.82], [3.9, 4.8, 10.65], [1.8, 6.72, 11.24], [1.16, 2.75, 11.42], [2.0, 1.22, 11.72], [2.81, 5.28, 11.88], [4.5, 2.46, 12.1], [3.62, 1.0, 12.31], [1.73, 4.05, 12.45], [3.76, 5.78, 13.24], [3.76, 0.46, 13.95], [1.73, 2.19, 14.73], [3.56, 5.3, 14.91], [4.37, 3.77, 15.2], [2.73, 0.87, 15.29], [1.91, 5.05, 15.39], [1.1, 3.52, 15.68], [4.19, 6.62, 15.85], [3.76, 1.27, 16.64], [1.3, 3.04, 17.35], [4.19, 4.77, 18.14], [3.56, 0.79, 18.31], [1.91, 6.34, 18.6], [0.26, 3.44, 18.7], [1.91, 0.54, 18.8], [3.56, 6.09, 19.09], [4.19, 2.12, 19.26], [1.3, 3.85, 20.05], [3.76, 5.61, 20.76], [4.18, 0.24, 21.61], [1.07, 3.37, 21.7], [1.86, 1.85, 22.09], [2.69, 5.99, 22.07], [4.33, 3.13, 22.14], [3.55, 1.61, 22.46], [1.69, 4.68, 22.67], [3.71, 6.31, 23.45], [3.75, 1.29, 24.19], [1.56, 3.03, 25.21], [3.45, 5.85, 25.1], [4.32, 4.45, 25.64], [2.69, 1.76, 25.46], [1.87, 5.78, 25.86], [1.0, 4.26, 26.44], [1.9, 0.21, 26.06], [3.49, 1.93, 27.02], [3.99, 9.01, 7.19], [2.02, 11.11, 7.9], [1.49, 7.06, 9.29], [4.78, 12.87, 8.48], [3.07, 9.74, 8.34], [2.28, 13.89, 9.03], [1.46, 12.34, 8.94], [1.93, 8.7, 9.34], [3.87, 10.43, 9.82], [1.43, 11.88, 10.65], [4.27, 13.8, 11.24], [3.62, 9.83, 11.42], [4.47, 8.3, 11.72], [0.34, 12.36, 11.88], [2.04, 9.54, 12.1], [1.15, 8.08, 12.31], [4.19, 11.13, 12.45], [1.3, 12.86, 13.24], [1.3, 7.54, 13.95], [4.19, 9.28, 14.73], [1.1, 12.38, 14.91], [1.91, 10.85, 15.2], [0.26, 7.95, 15.29], [4.37, 12.13, 15.39], [3.56, 10.6, 15.68], [1.73, 13.71, 15.85], [1.3, 8.36, 16.64], [3.76, 10.12, 17.35], [1.73, 11.85, 18.14], [1.1, 7.87, 18.31], [4.37, 13.42, 18.6], [2.73, 10.52, 18.7], [4.37, 7.62, 18.8], [1.1, 13.17, 19.09], [1.73, 9.2, 19.26], [3.76, 10.93, 20.05], [1.3, 12.69, 20.76], [1.74, 7.34, 21.51], [3.58, 10.44, 21.71], [4.37, 8.92, 22.06], [0.28, 13.08, 22.12], [1.93, 10.18, 22.24], [1.11, 8.66, 22.46], [4.22, 11.75, 22.68], [1.29, 13.5, 23.5], [1.28, 8.06, 24.11], [4.44, 9.99, 25.17], [1.22, 12.95, 25.15], [2.13, 11.52, 25.49], [0.37, 8.52, 25.51], [4.55, 12.78, 25.81], [3.73, 11.24, 26.23], [4.01, 7.32, 25.97], [1.42, 8.55, 26.9], [4.88, 12.78, 40.81], [2.41, 12.14, 40.18], [1.06, 9.93, 40.16], [3.53, 2.3, 39.53], [0.99, 0.46, 39.33], [4.92, 11.82, 38.47], [3.4, 14.03, 38.74], [2.53, 11.09, 37.91], [0.07, 2.21, 37.52], [2.45, 1.5, 36.88], [0.98, 13.54, 36.9], [3.48, 12.88, 36.19], [1.02, 11.09, 35.86], [4.91, 1.21, 35.2], [3.45, 10.43, 35.21], [2.53, 0.47, 34.58], [0.07, 12.88, 34.12], [2.45, 12.13, 33.51], [0.99, 9.99, 33.5], [3.49, 2.28, 32.82], [1.02, 0.49, 32.51], [4.89, 11.83, 31.87], [3.45, 14.01, 31.88], [2.53, 11.04, 31.2], [0.12, 2.33, 30.78], [2.52, 1.58, 30.21], [1.01, 13.43, 30.15], [3.48, 12.87, 29.51], [1.02, 11.09, 29.24], [0.16, 1.02, 28.69], [3.45, 10.51, 28.59], [2.56, 0.38, 27.95], [4.88, 5.7, 40.81], [2.41, 5.06, 40.18], [1.06, 2.85, 40.16], [3.53, 9.38, 39.53], [0.99, 7.54, 39.33], [4.92, 4.74, 38.47], [3.4, 6.95, 38.74], [2.53, 4.01, 37.91], [0.07, 9.29, 37.52], [2.45, 8.58, 36.88], [0.98, 6.45, 36.9], [3.48, 5.8, 36.19], [1.02, 4.01, 35.86], [4.91, 8.29, 35.2], [3.45, 3.35, 35.21], [2.53, 7.55, 34.58], [0.07, 5.8, 34.12], [2.45, 5.05, 33.51], [0.99, 2.91, 33.5], [3.47, 9.3, 32.84], [1.04, 7.54, 32.49], [0.0, 4.78, 31.73], [3.45, 6.88, 31.8], [2.48, 4.06, 31.12], [0.13, 9.35, 30.88], [2.48, 8.54, 30.13], [0.96, 6.37, 29.9], [3.44, 5.78, 29.35], [1.05, 3.96, 28.87], [4.87, 8.39, 28.66], [3.53, 3.34, 28.45], [2.76, 7.47, 27.61]], "relaxed_positions_A": [[1.52, 1.93, 7.19], [4.48, 4.03, 7.9], [3.96, 14.14, 9.29], [2.32, 5.78, 8.48], [0.6, 2.66, 8.34], [4.75, 6.81, 9.03], [3.93, 5.26, 8.94], [4.39, 1.62, 9.34], [1.4, 3.35, 9.82], [3.9, 4.8, 10.65], [1.8, 6.72, 11.24], [1.16, 2.75, 11.42], [2.0, 1.22, 11.72], [2.81, 5.28, 11.88], [4.5, 2.46, 12.1], [3.62, 1.0, 12.31], [1.73, 4.05, 12.45], [3.76, 5.78, 13.24], [3.76, 0.46, 13.95], [1.73, 2.19, 14.73], [3.56, 5.3, 14.91], [4.37, 3.77, 15.2], [2.73, 0.87, 15.29], [1.91, 5.05, 15.39], [1.1, 3.52, 15.68], [4.19, 6.62, 15.85], [3.76, 1.27, 16.64], [1.3, 3.04, 17.35], [4.19, 4.77, 18.14], [3.56, 0.79, 18.31], [1.91, 6.34, 18.6], [0.26, 3.44, 18.7], [1.91, 0.54, 18.8], [3.56, 6.09, 19.09], [4.19, 2.12, 19.26], [1.3, 3.85, 20.05], [3.76, 5.61, 20.76], [4.18, 0.24, 21.59], [1.06, 3.36, 21.71], [1.86, 1.83, 22.03], [2.7, 5.99, 22.08], [4.32, 3.12, 22.12], [3.53, 1.6, 22.46], [1.68, 4.68, 22.65], [3.73, 6.29, 23.45], [3.71, 1.26, 24.17], [1.52, 2.99, 25.16], [3.44, 5.83, 25.11], [4.29, 4.42, 25.65], [2.66, 1.74, 25.46], [1.81, 5.73, 25.73], [1.0, 4.23, 26.42], [1.91, 0.18, 26.05], [3.48, 1.94, 26.99], [3.99, 9.01, 7.19], [2.02, 11.11, 7.9], [1.49, 7.06, 9.29], [4.78, 12.87, 8.48], [3.07, 9.74, 8.34], [2.28, 13.89, 9.03], [1.46, 12.34, 8.94], [1.93, 8.7, 9.34], [3.87, 10.43, 9.82], [1.43, 11.88, 10.65], [4.27, 13.8, 11.24], [3.62, 9.83, 11.42], [4.47, 8.3, 11.72], [0.34, 12.36, 11.88], [2.04, 9.54, 12.1], [1.15, 8.08, 12.31], [4.19, 11.13, 12.45], [1.3, 12.86, 13.24], [1.3, 7.54, 13.95], [4.19, 9.28, 14.73], [1.1, 12.38, 14.91], [1.91, 10.85, 15.2], [0.26, 7.95, 15.29], [4.37, 12.13, 15.39], [3.56, 10.6, 15.68], [1.73, 13.71, 15.85], [1.3, 8.36, 16.64], [3.76, 10.12, 17.35], [1.73, 11.85, 18.14], [1.1, 7.87, 18.31], [4.37, 13.42, 18.6], [2.73, 10.52, 18.7], [4.37, 7.62, 18.8], [1.1, 13.17, 19.09], [1.73, 9.2, 19.26], [3.76, 10.93, 20.05], [1.3, 12.69, 20.76], [1.75, 7.33, 21.49], [3.57, 10.44, 21.72], [4.37, 8.91, 22.0], [0.28, 13.09, 22.13], [1.92, 10.17, 22.2], [1.11, 8.64, 22.45], [4.21, 11.75, 22.66], [1.29, 13.52, 23.49], [1.28, 8.03, 24.08], [4.44, 9.94, 25.11], [1.23, 12.93, 25.15], [2.14, 11.48, 25.38], [0.38, 8.48, 25.5], [4.55, 12.72, 25.76], [3.71, 11.17, 26.2], [4.02, 7.3, 25.95], [1.46, 8.53, 26.86], [4.88, 12.79, 40.84], [2.41, 12.15, 40.21], [1.06, 9.94, 40.19], [3.53, 2.3, 39.56], [0.99, 0.47, 39.36], [4.92, 11.83, 38.5], [3.4, 14.04, 38.77], [2.53, 11.1, 37.94], [0.07, 2.22, 37.56], [2.46, 1.51, 36.91], [0.98, 13.54, 36.94], [3.48, 12.89, 36.22], [1.02, 11.1, 35.89], [4.91, 1.22, 35.23], [3.45, 10.44, 35.24], [2.53, 0.48, 34.61], [0.07, 12.89, 34.16], [2.45, 12.14, 33.54], [0.99, 10.0, 33.53], [3.52, 2.31, 32.82], [1.06, 0.5, 32.54], [4.91, 11.86, 31.89], [3.49, 14.04, 31.94], [2.56, 11.09, 31.24], [0.16, 2.34, 30.81], [2.56, 1.57, 30.22], [1.04, 13.44, 30.17], [3.54, 12.89, 29.53], [1.08, 11.1, 29.25], [0.18, 1.03, 28.71], [3.52, 10.54, 28.61], [2.59, 0.41, 27.99], [4.88, 5.71, 40.84], [2.41, 5.06, 40.21], [1.06, 2.86, 40.19], [3.53, 9.39, 39.56], [0.99, 7.55, 39.36], [4.92, 4.75, 38.5], [3.4, 6.96, 38.77], [2.53, 4.02, 37.94], [0.07, 9.3, 37.56], [2.46, 8.59, 36.91], [0.98, 6.46, 36.94], [3.48, 5.81, 36.22], [1.02, 4.02, 35.89], [4.91, 8.3, 35.23], [3.45, 3.36, 35.24], [2.53, 7.56, 34.61], [0.07, 5.81, 34.16], [2.45, 5.06, 33.54], [0.99, 2.92, 33.53], [3.49, 9.3, 32.84], [1.07, 7.54, 32.51], [0.01, 4.81, 31.74], [3.47, 6.9, 31.83], [2.49, 4.08, 31.14], [0.16, 9.39, 30.92], [2.48, 8.56, 30.12], [0.97, 6.36, 29.91], [3.46, 5.8, 29.35], [1.08, 3.95, 28.88], [4.95, 8.44, 28.7], [3.55, 3.33, 28.49], [2.85, 7.59, 27.69]], "largest_force_eV_per_A": 0.052}, "notes_on_the_results": {"warnings": ["The slab of GeO₂ carries a field, by which its levels are put 0.23 eV higher at the interface than in its middle. The values are less sure for that.", "Alone, the slab of GeO₂ has states deep in its gap, as a face that isn't fully reconstructed does. Its bare levels, the dipole and the work may therefore be far from a real surface's, and so may the line-up where the crystals hardly bond.", "Alone, the slab of GeO₂ has rearranged, moving an atom of O by 2.0 Å. Its bare levels are that slab's, and the work is measured against it.", "The method joins the film to the table's slab again only where under 0.5 J/m² of work is left, so this joined cell is the search's own, and may not be the lowest. A lower one would have a higher work, and could have another line-up and dipole.", "The comparison with measurements had each search's own bare slabs and joined cell, so it doesn't test a work that is found this way."]}, "run_times": ["structure search with the learned potential PET-MAD and D3 (172 atoms): 747 s on 16 vCPUs (AMD EPYC).", "r²SCAN+rVV10 potentials and edges of a bulk crystal in our DFT code (9 atoms): 4 s on 16 vCPUs (AMD EPYC).", "HSE06 band edges of a bulk crystal in our DFT code (9 atoms): 9 s on 16 vCPUs (AMD EPYC).", "r²SCAN+rVV10 relaxation of a slab in our DFT code, 7 runs (64 to 172 atoms): 101 to 771 s each on 16 vCPUs (AMD EPYC, Intel Xeon).", "r²SCAN+rVV10 single point of a slab in our DFT code, 3 runs (172 atoms): 226 to 283 s each on 60 vCPUs (Intel Xeon).", "r²SCAN+rVV10 single point of a slab in our DFT code, 4 runs (64 to 108 atoms): 86 to 131 s each on 16 vCPUs (Intel Xeon).", "r²SCAN+rVV10 single point of the table's slab in our DFT code (108 atoms): 83 s on 16 vCPUs (AMD EPYC).", "HSE06 band edges of GeO₂, at listed points and over the zone, in our DFT code (9 atoms): 12 s on 16 vCPUs (Intel Xeon)."]}